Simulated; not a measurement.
{"formula": "Mg2Ir3Sn", "space_group": "R-3m", "property": "magnetic ground state among collinear orders", "method": {"name": "r²SCAN", "program": "dft", "known_error": "On metals with no moment on V to Ni or in an f shell in our tests, it told rightly whether a magnet has a net moment or is an antiferromagnet in 4 of 7, gave moments to 7 of 18 that have no magnetic order, and made weak magnets' moments several times too large. Its competing phases and elements may have used any of our builds. Put on one zero, their energies agreed within 0.13 meV per atom in nine of ten, but about one magnetic run in fifty ended in another state."}, "notes": ["The moments are spins alone, and a site's is that within a sphere whose radius is about 0.4 of its atom's shortest bond.", "The values with spin–orbit coupling rest on a further run, with no atom moved and the spins started along c. All the others leave it out."], "caution": "Some of these results are doubtful; see the notes after them.", "values": {"magnetic_order": "ferromagnetic", "kind_of_order_is_decided_in_this_method": true, "net_moment_μB_per_formula_unit": 0.78, "magnetisation_T": 0.086, "site_moments_μB": {"Ir": 0.25}, "spin_polarisation_at_fermi_level_percent": -15, "with_spin_orbit": {"sizes_of_spin_moments_μB": {"Ir": 0.2}, "net_spin_moment_μB_per_formula_unit": 0.62}, "without_it_on_the_same_k_points": {"sizes_of_spin_moments_μB": {"Ir": 0.25}, "net_spin_moment_μB_per_formula_unit": 0.76}, "list_of_orders": [{"order": "parallel spins", "energy_meV_per_magnetic_atom": 0}, {"order": "spins opposed in all of the Ir–Ir pairs at 4.44 Å", "energy_meV_per_magnetic_atom": 4.7}, {"order": "no moments", "energy_meV_per_magnetic_atom": 8.6}]}, "structure": {"cell": {"a": 5.406, "c": 12.481}, "sites": [["Mg", "6c", 0, 0, 0.3799], ["Ir", "9d", 0.5, 0, 0.5], ["Sn", "3a", 0, 0, 0]], "relaxed_in": "r²SCAN", "starting_structure": "a guess, made by putting other elements into a known structure and scaling its cell"}, "ground_state": {"method": "r²SCAN", "program": "dft", "energy_above_hull_meV_per_atom": 235}, "notes_on_the_results": {"notes": ["By their coarse meshes of k-points, the list's energies can be several meV off.", "The polarisation is averaged over about 0.1 eV, and is negative since it favours the minority spin.", "The crystal lies 235 meV per atom above another structure of this formula, one built by analogy with a form of Mg₂Rh₃Sn, in space group P-3m1.", "DFT often gives a metal weak moments that the real one lacks, so this one's may not be real.", "This is the lowest state found from seven collinear starts. The list's distances and energies, per Ir, are from rougher runs with fewer k-points, on the structure relaxed from parallel spins. With the two compared states relaxed and with the full k-points, the best other state lies 4.7 meV per Ir higher."]}}